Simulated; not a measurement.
{"material": "Pbcn Mo₂C(010) on Pnma GdAlO₃(110)", "family": "metals on semiconductors and insulators", "design": {"substrate": "GdAlO3", "film": "Mo2C", "fit": 1}, "method": "One abrupt interface between two stoichiometric slabs in vacuum, at 0 K, with the film strained to the substrate. Indices are on the axes of each space group's standard setting. Each crystal was relaxed beforehand in r²SCAN+rVV10 in VASP. The learned potential PET-MAD ranked its faces and endings, and with D3 chose the arrangement, and but for magnetic metals and some other magnets set the film's thinning and inner displacements and each slab's far face, which DFT holds as they are. r²SCAN+rVV10 in our DFT code (PAW, 480 eV, dipole correction) relaxed up to 6 Å on each side of the interface, and the same atoms of each slab alone, for up to three pairs of endings. The values are those of the pair whose joined cell has the lowest energy in that DFT, once their unlike far faces are allowed for. The joined cells have the same atoms, and what one far face costs more than another is taken from single points of the same method, on slabs as wide as one repeat of the ending, which have those far faces, as the potential relaxed them, under the same top. Band edges are those of the unstrained bulk crystals in HSE06, plus any spin–orbit shift, lined up by the atoms' potentials in each slab's middle, and followed to the interface along any field there. The spin–orbit shifts of GdAlO₃ are from r²SCAN in VASP.", "check_against_measurements": {"summary": "The barriers were compared with published measurements on 249 pairs, whatever face was measured and with a pair's two barriers related by its measured gap, and were 0.45 eV off for electrons and 0.53 for holes (root mean square), with the largest misses on wide gaps. Their differences between two substrates under one metal beat predicting none, though for electrons only narrowly without the gaps of over 5 eV, but those between two metals on one substrate didn't: they were 0.44 eV off against 0.38, though 70% of those measured at 0.2 eV or more had the right sign. The works were compared with those of 62 pairs, mostly from liquid drops on ceramics or glass and then raised by 28% (the median by which the solid metals' calculated surface energies exceed their liquids' measured surface tensions), and were 0.76 J/m² too high on average, most of all on nitrides, SiC and diamond, and their differences were worse than predicting none (1.04 against 0.54 J/m²). The dipole is unchecked. Where two metals' barriers were calculated to differ by 0.65 eV or more, the measured difference was typically a third of that, so a ranking of metals is the calculation's, and may not hold in real contacts. The 25 electron barriers that were calculated at 0.6 eV or less, with 1.5 eV or more for holes, were 0.5 eV too low on average. About a fifth of the library was added after this comparison: most of its magnets, ordered alloys and semimetals, every crystal of over 24 atoms, and those with Pr, Nd or a noble gas. Eleven electron barriers with those metals, seven of them Cr's, were then 0.77 eV off, or 0.43 without Cr on BN, which was 2.2 eV too low. Three more were stopped unfinished.", "properties": {"electron barrier": {"bar": "missed, with an error in a change of substrate of 0.63 eV, against a bar of 0.40 and 1.31 for predicting no change", "least_change_taken_as_resolved": "0.65 eV"}, "hole barrier": {"bar": "missed, with an error in a change of substrate of 0.80 eV, against a bar of 0.40 and 1.71 for predicting no change", "least_change_taken_as_resolved": "0.8 eV"}}, "failed": {"a barrier's change between two metals on one substrate": "an error of 0.44 eV, against a bar of 0.40 and 0.38 for predicting no change", "work of separation": "an error in a change of 1.04 J/m², against a bar of 0.45 and 0.54 for predicting no change"}}, "known_limit": "Against measurements of liquid metals on crystals with a gap, this method's works of separation did worse than predicting no change. They are those of ideal, clean faces, and can be many times the measured ones, above all on diamond, SiC and nitrides. Where our DFT code holds a lanthanide's 4f shell in the core, it uses pslibrary's PAW files with an added f projector. That projector was set by agreement with VASP, so a repeat in VASP isn't wholly independent.", "warnings": ["The 4f electrons of Gd are held in the core, as for a trivalent atom, by pslibrary's PAW files with an added f projector that was set by agreement with VASP.", "Nothing tests how far the two crystals would react in time, or whether this interface could be grown. Other faces, endings or oxygen contents can give very different values."], "caution": "Some of these results are doubtful; see the notes after them.", "substrate": {"formula": "GdAlO3", "space_group": "Pnma", "lattice_lengths_A": [5.278, 7.403, 5.214], "face": "(110)", "cells_in_the_ending": 1, "outer_planes_before_relaxing": "GdO₂, O at 0.4 Å, Al₂ at 1.1 Å, GdO₂ at 2.0 Å (the cut goes through a plane of Gd₂O₅, and leaves it partly filled, with GdO₂)", "on_the_relaxed_bare_face": "each element's outermost atom lies at a depth of 0.0 Å for O, 0.1 Å for Gd and 1.0 Å for Al", "hse06_gap_eV": 6.84, "r2scan_rvv10_gap_without_spin_orbit_coupling_eV": 5.81, "spin_orbit_coupling_included": true, "bare_ionisation_energy_eV": 7.55, "bare_electron_affinity_eV": 0.72}, "film": {"formula": "Mo2C", "space_group": "Pbcn", "lattice_lengths_A": [4.721, 6.046, 5.207], "face": "(010)", "cells_in_the_ending": 1, "outer_planes_before_relaxing": "Mo₂C, Mo₂C at 1.5 Å", "on_the_relaxed_bare_face": "each element's outermost atom lies at a depth of 0.0 Å for C and 0.3 Å for Mo", "note": "The lattice lengths are the unstrained crystal's, and the bare levels the strained film's.", "bare_work_function_eV": 4.25}, "fit": "2 cells of Mo₂C(010) on 1 of GdAlO₃(110), with [001] along [001], in 47.4 Å² and 138 atoms; the film is strained by +0.1% and −3.7% in the plane and +2.2% along its normal", "values": {"electron_barrier_eV": 2.24, "hole_barrier_eV": 4.6, "work_of_separation_J_per_m2": 2.1, "shortest_distance_across_A": 2.07, "interface_dipole_eV": 1.3}, "standard_errors": {}, "definitions": {"electron_barrier_eV": "The substrate's conduction edge less the Fermi level.", "hole_barrier_eV": "The Fermi level less the substrate's valence edge.", "work_of_separation_J_per_m2": "The energy to part the interface into two relaxed slabs, with the film still strained.", "shortest_distance_across_A": "The shortest distance between an atom of the substrate and one of the film.", "interface_dipole_eV": "How far joining raises the film's levels against the substrate's, from where a common vacuum level puts them."}, "search": ["the learned potential PET-MAD, with D3's dispersion, relaxed 64 placings of 4 pairs of endings, and has a work of separation of 2.16 J/m² for this one", "GdAlO₃ ends, before relaxing and in one cell of its face, in GdO₂, O at 0.4 Å, Al₂ at 1.1 Å, GdO₂ at 2.0 Å (the cut goes through a plane of Gd₂O₅, and leaves it partly filled, with GdO₂)", "Mo₂C ends, before relaxing and in one cell of its face, in Mo₂C, Mo₂C at 1.5 Å", "the potential has no spin, and was given Y in place of Gd"], "other_endings": ["in the same DFT with GdAlO₃ ending in GdO₂, O at 0.5 Å, Al₂ at 1.2 Å, GdO₂ at 2.1 Å (the cut goes through a plane of Gd₂O₄, and leaves it partly filled, with GdO₂), which ranks 0.09 J/m² behind: electron barrier 2.39 eV, hole barrier 4.45 eV, dipole +1.28 eV and work of separation 2.07 J/m², with a bare ionisation energy of 7.42 eV for GdAlO₃ and Mo–O nearest across (its joined cell's furthest atom, of O, moved 2.96 Å; less sure, for a rearranged joined cell)", "in the same DFT with Mo₂C ending in another arrangement of the same planes, which ranks 0.14 J/m² behind: electron barrier 2.43 eV, hole barrier 4.40 eV, dipole +1.34 eV and work of separation 2.16 J/m², with a bare work function of 4.49 eV for Mo₂C and Mo–O nearest across (its joined cell's furthest atom, of C, moved 0.43 Å)"], "bonding": "shortest distance across 2.07 Å (Mo–O, the film's atom first); contacts within 1.17 times their covalent radii and 0.7 Å of both atoms' shortest: Mo–O 6.3 per nm² at 2.07–2.18 Å, C–Gd 2.1 per nm² at 2.38 Å", "structure": {"cell_A": [[5.214, 0.0, 0.0], [0.0, 9.092, 0.0], [0.0, 0.0, 46.08]], "symbols": "O O Gd O Al Al O Gd O O O O Gd O Al Al O Gd O O O O Gd O Al Al O Gd O O O O Gd O Al Al O Gd O O O O Gd O Al Al O Gd O O O O Gd O Al Al O Gd O O O O Gd O Al Al O Gd O O O O Gd O Al Al O Gd O O O O Gd O Al Al O Gd O O C Mo Mo Mo Mo C C Mo Mo Mo Mo C C Mo Mo Mo Mo C C Mo Mo Mo Mo C C Mo Mo Mo Mo C C Mo Mo Mo Mo C C Mo Mo Mo Mo C C Mo Mo Mo Mo C", "substrate_atoms": 90, "positions_from_the_learned_potential_A": [[2.15, 6.43, 7.13], [4.35, 8.2, 7.35], [0.06, 6.23, 7.34], [4.23, 4.19, 7.36], [0.04, 3.31, 8.43], [2.82, 7.65, 8.22], [1.37, 2.19, 8.69], [5.2, 0.27, 9.03], [0.62, 4.81, 9.21], [3.77, 6.53, 9.31], [1.12, 7.44, 9.3], [2.98, 0.07, 9.33], [2.8, 4.57, 9.23], [4.08, 2.55, 9.55], [2.53, 1.66, 10.23], [0.06, 6.21, 10.37], [1.05, 0.78, 11.03], [2.54, 7.87, 11.22], [2.14, 3.25, 11.19], [4.17, 5.0, 11.36], [1.52, 5.87, 11.46], [4.77, 7.63, 11.5], [5.14, 2.98, 11.63], [3.67, 1.04, 11.73], [5.19, 0.1, 12.45], [2.61, 4.67, 12.4], [1.49, 8.29, 13.19], [0.05, 6.28, 13.35], [0.4, 1.66, 13.46], [3.73, 3.53, 13.5], [1.12, 4.24, 13.54], [3.0, 6.11, 13.59], [2.66, 1.48, 13.7], [4.1, 8.56, 13.85], [2.61, 7.66, 14.6], [0.0, 3.11, 14.6], [1.12, 6.76, 15.34], [2.56, 4.75, 15.5], [2.21, 0.12, 15.6], [4.1, 1.99, 15.65], [1.49, 2.7, 15.69], [4.82, 4.57, 15.74], [5.16, 9.04, 15.85], [3.73, 7.03, 16.0], [0.0, 6.13, 16.75], [2.61, 1.58, 16.75], [1.49, 5.23, 17.49], [0.05, 3.21, 17.64], [0.4, 7.68, 17.75], [3.73, 0.46, 17.8], [1.12, 1.17, 17.84], [3.0, 3.04, 17.89], [2.66, 7.51, 18.0], [4.1, 5.5, 18.15], [2.61, 4.6, 18.89], [0.0, 0.05, 18.89], [1.12, 3.7, 19.64], [2.56, 1.68, 19.79], [2.21, 6.15, 19.9], [4.1, 8.02, 19.95], [1.49, 8.73, 19.99], [4.82, 1.51, 20.04], [5.16, 5.98, 20.14], [3.73, 3.96, 20.3], [0.02, 3.07, 21.03], [2.6, 7.59, 21.05], [1.56, 2.14, 21.76], [0.06, 0.19, 21.85], [0.42, 4.64, 21.98], [3.66, 6.41, 22.1], [1.04, 7.27, 22.14], [3.05, 9.02, 22.29], [2.65, 4.38, 22.23], [4.18, 2.39, 22.5], [2.65, 1.52, 23.24], [5.17, 6.03, 23.13], [1.09, 0.64, 23.94], [2.47, 7.71, 24.13], [2.2, 3.08, 24.15], [4.12, 4.78, 24.24], [1.48, 5.71, 24.14], [4.66, 7.45, 24.33], [5.17, 2.83, 24.58], [3.78, 0.9, 24.77], [5.17, 8.97, 25.1], [2.46, 4.58, 25.17], [1.17, 8.2, 26.1], [0.03, 6.1, 26.19], [1.01, 4.08, 26.15], [2.98, 5.86, 26.26], [1.86, 4.93, 38.95], [3.42, 3.71, 38.61], [0.3, 6.14, 38.61], [2.75, 6.14, 37.34], [0.97, 3.72, 37.35], [4.47, 4.93, 37.37], [1.86, 7.2, 35.75], [0.11, 6.04, 35.76], [3.6, 3.81, 35.75], [0.98, 3.81, 34.24], [2.74, 6.04, 34.25], [4.46, 7.2, 34.25], [1.85, 4.92, 32.69], [3.57, 3.76, 32.67], [0.12, 6.08, 32.66], [2.73, 6.08, 31.22], [0.97, 3.75, 31.18], [4.45, 4.91, 31.16], [1.83, 7.22, 29.6], [0.14, 5.97, 29.56], [3.58, 3.85, 29.53], [0.81, 3.75, 28.19], [2.86, 6.05, 28.27], [4.4, 7.33, 28.05], [1.86, 0.38, 38.95], [3.42, 8.26, 38.61], [0.3, 1.59, 38.61], [2.75, 1.59, 37.34], [0.97, 8.26, 37.35], [4.47, 0.38, 37.37], [1.86, 2.66, 35.75], [0.11, 1.49, 35.76], [3.6, 8.36, 35.75], [0.98, 8.36, 34.24], [2.74, 1.49, 34.25], [4.46, 2.65, 34.25], [1.86, 0.39, 32.69], [3.58, 8.31, 32.68], [0.14, 1.56, 32.68], [2.73, 1.56, 31.19], [0.98, 8.31, 31.22], [4.48, 0.4, 31.2], [1.85, 2.65, 29.55], [0.13, 1.43, 29.56], [3.59, 8.37, 29.67], [0.87, 8.38, 28.23], [2.9, 1.4, 28.32], [4.43, 2.58, 27.85]], "relaxed_positions_A": [[2.15, 6.43, 7.13], [4.35, 8.2, 7.35], [0.06, 6.23, 7.34], [4.23, 4.19, 7.36], [0.04, 3.31, 8.43], [2.82, 7.65, 8.22], [1.37, 2.19, 8.69], [5.2, 0.27, 9.03], [0.62, 4.81, 9.21], [3.77, 6.53, 9.31], [1.12, 7.44, 9.3], [2.98, 0.07, 9.33], [2.8, 4.57, 9.23], [4.08, 2.55, 9.55], [2.53, 1.66, 10.23], [0.06, 6.21, 10.37], [1.05, 0.78, 11.03], [2.54, 7.87, 11.22], [2.14, 3.25, 11.19], [4.17, 5.0, 11.36], [1.52, 5.87, 11.46], [4.77, 7.63, 11.5], [5.14, 2.98, 11.63], [3.67, 1.04, 11.73], [5.19, 0.1, 12.45], [2.61, 4.67, 12.4], [1.49, 8.29, 13.19], [0.05, 6.28, 13.35], [0.4, 1.66, 13.46], [3.73, 3.53, 13.5], [1.12, 4.24, 13.54], [3.0, 6.11, 13.59], [2.66, 1.48, 13.7], [4.1, 8.56, 13.85], [2.61, 7.66, 14.6], [0.0, 3.11, 14.6], [1.12, 6.76, 15.34], [2.56, 4.75, 15.5], [2.21, 0.12, 15.6], [4.1, 1.99, 15.65], [1.49, 2.7, 15.69], [4.82, 4.57, 15.74], [5.16, 9.04, 15.85], [3.73, 7.03, 16.0], [0.0, 6.13, 16.75], [2.61, 1.58, 16.75], [1.49, 5.23, 17.49], [0.05, 3.21, 17.64], [0.4, 7.68, 17.75], [3.73, 0.46, 17.8], [1.12, 1.17, 17.84], [3.0, 3.04, 17.89], [2.66, 7.51, 18.0], [4.1, 5.5, 18.15], [2.61, 4.6, 18.89], [0.0, 0.05, 18.89], [1.12, 3.7, 19.64], [2.56, 1.68, 19.79], [2.21, 6.15, 19.9], [4.1, 8.02, 19.95], [1.49, 8.73, 19.99], [4.82, 1.51, 20.04], [5.16, 5.98, 20.14], [3.73, 3.96, 20.3], [0.01, 3.06, 21.06], [2.6, 7.6, 21.08], [1.53, 2.16, 21.79], [0.05, 0.18, 21.9], [0.39, 4.62, 22.0], [3.69, 6.44, 22.1], [1.06, 7.23, 22.13], [3.01, 9.04, 22.26], [2.65, 4.39, 22.27], [4.15, 2.4, 22.51], [2.65, 1.52, 23.26], [5.18, 6.03, 23.15], [1.12, 0.66, 23.96], [2.49, 7.7, 24.2], [2.22, 3.07, 24.2], [4.11, 4.81, 24.27], [1.48, 5.68, 24.13], [4.71, 7.47, 24.32], [5.16, 2.82, 24.65], [3.79, 0.87, 24.75], [5.2, 8.98, 25.11], [2.46, 4.6, 25.2], [1.17, 8.2, 26.12], [0.04, 6.13, 26.25], [1.03, 4.1, 26.21], [2.95, 5.93, 26.27], [1.88, 4.97, 39.0], [3.44, 3.75, 38.65], [0.32, 6.18, 38.65], [2.77, 6.18, 37.39], [0.98, 3.76, 37.39], [4.48, 4.97, 37.42], [1.87, 7.24, 35.79], [0.13, 6.08, 35.8], [3.62, 3.85, 35.8], [0.99, 3.85, 34.29], [2.75, 6.08, 34.29], [4.48, 7.24, 34.29], [1.87, 4.96, 32.72], [3.6, 3.81, 32.73], [0.14, 6.12, 32.74], [2.75, 6.15, 31.26], [1.0, 3.77, 31.24], [4.47, 4.95, 31.18], [1.85, 7.26, 29.65], [0.17, 6.01, 29.6], [3.59, 3.91, 29.56], [0.83, 3.78, 28.25], [2.86, 6.09, 28.33], [4.45, 7.35, 28.13], [1.88, 0.42, 39.0], [3.44, 8.3, 38.65], [0.32, 1.63, 38.65], [2.77, 1.63, 37.39], [0.98, 8.3, 37.39], [4.48, 0.42, 37.42], [1.87, 2.7, 35.79], [0.13, 1.53, 35.8], [3.62, 8.4, 35.8], [0.99, 8.4, 34.29], [2.75, 1.53, 34.29], [4.48, 2.69, 34.29], [1.88, 0.43, 32.72], [3.61, 8.35, 32.74], [0.15, 1.59, 32.73], [2.74, 1.62, 31.24], [1.0, 8.33, 31.27], [4.5, 0.45, 31.22], [1.87, 2.69, 29.61], [0.15, 1.47, 29.59], [3.6, 8.42, 29.69], [0.92, 8.43, 28.27], [2.86, 1.47, 28.35], [4.42, 2.61, 27.92]], "largest_force_eV_per_A": 0.04}, "notes_on_the_results": {"warnings": ["GdAlO₃'s bare levels, and so the dipole, are those of its partly filled plane, and may be far from a real surface's. So may the line-up, where the crystals hardly bond.", "The comparison with measurements ranked the pairs of endings by their works of separation less the learned potential's costs of cutting their faces, and wasn't repeated with this ranking."]}, "run_times": ["structure search with the learned potential PET-MAD and D3 (138 atoms): 487 s on 16 vCPUs (AMD EPYC).", "r²SCAN+rVV10 potentials and edges of a bulk crystal in our DFT code (20 atoms): 5 s on 16 vCPUs (AMD EPYC).", "HSE06 band edges of a bulk crystal in our DFT code (20 atoms): 28 s on 16 vCPUs (AMD EPYC).", "r²SCAN+rVV10 relaxation of a slab in our DFT code, 6 runs (90 to 138 atoms): 230 to 4,080 s each on 16 vCPUs (Intel Xeon).", "r²SCAN+rVV10 single point of a slab in our DFT code, 5 runs (90 to 138 atoms): 255 to 1,662 s each on 16 vCPUs (Intel Xeon).", "r²SCAN+rVV10 relaxation of a slab in our DFT code, 2 runs (48 atoms): 46 to 56 s each on 16 vCPUs (AMD EPYC, Intel Xeon).", "r²SCAN+rVV10 single point of a slab in our DFT code, 2 runs (48 atoms): 56 to 82 s each on 16 vCPUs (Intel Xeon).", "r²SCAN+rVV10 single points of two or three slabs that differ in their far faces, for the ranking, in our DFT code (24 to 36 atoms): 92 s on 16 vCPUs (Intel Xeon).", "r²SCAN+rVV10 single points of two or three slabs that differ in their far faces, for the ranking, in our DFT code (90 atoms): 366 s on 16 vCPUs (Intel Xeon).", "HSE06 band edges of GdAlO₃, at listed points and over the zone, in our DFT code (20 atoms): 33 s on 16 vCPUs (Intel Xeon)."]}